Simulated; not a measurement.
{"material": "Fm-3m Mg₂Ge(111) on P4mm BaTiO₃(210)", "family": "junctions of semiconductors and insulators", "design": {"substrate": "BaTiO3", "film": "Mg2Ge", "fit": 1}, "method": "One abrupt interface between two stoichiometric slabs in vacuum, at 0 K, with the film strained to the substrate. Indices are on the axes of each space group's standard setting. Each crystal was relaxed beforehand in r²SCAN+rVV10 in VASP. The learned potential PET-MAD ranked its faces and endings, and with D3 chose the arrangement, and but for magnetic metals and some other magnets set the film's thinning and inner displacements and each slab's far face, which DFT holds as they are. r²SCAN+rVV10 in our DFT code (PAW, 480 eV, dipole correction) relaxed up to 6 Å on each side of the interface, and the same atoms of each slab alone, for up to three pairs of endings. The values are those of the pair with the highest work of separation less the cost of its two cuts, which is the potential's less what the bare slabs gain in DFT. Band edges are those of the unstrained bulk crystals in HSE06, plus any spin–orbit shift from r²SCAN in VASP, lined up by the atoms' potentials in each slab's middle, and followed to the interface along any field there.", "check_against_measurements": {"summary": "The valence offsets were compared with published measurements on 103 pairs, whatever face was measured, and the conduction offsets on 40, many of them derived from measured gaps. They were 0.91 and 0.93 eV off (root mean square). Half of the valence offsets were within 0.38 eV, but 19 missed by over 1 eV, and the worst by 3.9 eV. Sorted afterwards, those with a face that is said to be made neutral by a partly filled plane, or with a warning of a field, did no better than predicting no change, and those with a gap of over 6 eV were about 1.2 eV off. The work and the dipole are unchecked. About a fifth of the library was added after this comparison: most of its magnets, ordered alloys and semimetals, every crystal of over 24 atoms, and those with Pr, Nd or a noble gas.", "properties": {"valence offset": {"bar": "missed, with a mean error in a change of 0.92 eV, against a bar of 0.35 and 1.76 for predicting no change", "least_change_taken_as_resolved": "0.95 eV"}, "conduction offset": {"bar": "missed, with a mean error in a change of 0.70 eV, against a bar of 0.35 and 1.42 for predicting no change", "least_change_taken_as_resolved": "0.95 eV"}}}, "known_limit": "Our DFT code often warns that a k-mesh, which is shifted off Γ, lacks the crystal's symmetry. For 107 bulk crystals with that warning, the HSE06 gaps were within 0.1 eV of VASP's. Its effect on the slabs is untested.", "warnings": ["Nothing tests how far the two crystals would react in time, or whether this interface could be grown. Other faces, endings or oxygen contents can give very different values."], "caution": "Some of these results are doubtful; see the notes after them.", "substrate": {"formula": "BaTiO3", "space_group": "P4mm", "lattice_lengths_A": [3.976, 3.976, 4.038], "face": "(210)", "cells_in_the_ending": 1, "outer_planes_before_relaxing": "TiO₂, BaO at 0.9 Å, TiO₂ at 1.8 Å, BaO at 2.7 Å", "on_the_relaxed_bare_face": "each element's outermost atom lies at a depth of 0.0 Å for O, 0.4 Å for Ti and 1.1 Å for Ba", "hse06_gap_eV": 3.28, "r2scan_rvv10_gap_without_spin_orbit_coupling_eV": 2.21, "spin_orbit_coupling_included": true, "bare_ionisation_energy_eV": 6.37, "bare_electron_affinity_eV": 3.09}, "film": {"formula": "Mg2Ge", "space_group": "Fm-3m", "lattice_lengths_A": [6.343, 6.343, 6.343], "face": "(111)", "cells_in_the_ending": 1, "outer_planes_before_relaxing": "Mg, Ge at 0.9 Å, Mg at 1.8 Å", "on_the_relaxed_bare_face": "each element's outermost atom lies at a depth of 0.0 Å for Mg and 0.7 Å for Ge", "note": "The lattice lengths are the unstrained crystal's, and the bare levels the strained film's.", "hse06_gap_eV": 0.42, "r2scan_rvv10_gap_without_spin_orbit_coupling_eV": 0.39, "spin_orbit_coupling_included": true, "bare_ionisation_energy_eV": 3.42, "bare_electron_affinity_eV": 3.0}, "fit": "4 cells of Mg₂Ge(111) on 2 of BaTiO₃(210), with [1-21] along [001], in 71.8 Å² and 194 atoms; the film is strained by +4.0% and −0.9% in the plane and −0.5% along its normal", "values": {"valence_offset_eV": 3.26, "conduction_offset_eV": 0.39, "work_of_separation_J_per_m2": 1.24, "shortest_distance_across_A": 2.0, "interface_dipole_eV": 0.3, "alignment": "staggered (type II), with the lower conduction edge in BaTiO₃ and the higher valence edge in Mg₂Ge"}, "standard_errors": {"valence_offset_eV": 0.2, "conduction_offset_eV": 0.2, "interface_dipole_eV": 0.2}, "definitions": {"valence_offset_eV": "The film's valence edge less the substrate's.", "conduction_offset_eV": "The film's conduction edge less the substrate's.", "work_of_separation_J_per_m2": "The energy to part the interface into two relaxed slabs, with the film still strained.", "shortest_distance_across_A": "The shortest distance between an atom of the substrate and one of the film.", "interface_dipole_eV": "How far joining raises the film's levels against the substrate's, from where a common vacuum level puts them.", "standard_errors": "Rough allowances for tied endings, a field in a slab, charge in r²SCAN's bands or a semimetal's gap on the k-mesh. They aren't statistical, and leave out the method's own error."}, "search": ["the learned potential PET-MAD, with D3's dispersion, relaxed 32 placings of 2 pairs of endings, and has a work of separation of 1.43 J/m² for this one", "BaTiO₃ ends, before relaxing and in one cell of its face, in TiO₂, BaO at 0.9 Å, TiO₂ at 1.8 Å, BaO at 2.7 Å", "Mg₂Ge ends, before relaxing and in one cell of its face, in Mg, Ge at 0.9 Å, Mg at 1.8 Å"], "other_endings": ["in the same DFT with BaTiO₃ ending in BaO, TiO₂ at 0.9 Å, BaO at 1.8 Å, TiO₂ at 2.7 Å, which ranks 0.13 J/m² behind: valence offset +3.22 eV, conduction offset +0.35 eV, dipole +1.50 eV and work of separation 1.12 J/m², with a bare ionisation energy of 5.13 eV for BaTiO₃ and Mg–O nearest across (its joined cell's furthest atom, of Mg, moved 1.87 Å; less sure, for a field in a slab, charge in r²SCAN's own bands and a rearranged joined cell)"], "bonding": "shortest distance across 2.00 Å (Mg–O, the film's atom first); contacts within 1.17 times their covalent radii and 0.7 Å of both atoms' shortest: Mg–O 11.1 per nm² at 2.00–2.38 Å, Ge–Ti 2.8 per nm² at 2.76–2.80 Å, Ge–Ba 1.4 per nm² at 3.45 Å", "structure": {"cell_A": [[8.076, 0.0, 0.0], [0.0, 8.891, 0.0], [0.0, 0.0, 57.6]], "symbols": "Ba O Ti O O Ba O Ti O O Ba O Ti O O Ba O Ti O O Ba O Ti O O Ba O Ti O O Ba O Ti O O Ba O Ti O O Ba O Ti O O Ba O Ti O O Ba O Ti O O Ba O Ti O O Ba O Ti O O Ba O Ti O O Ba O Ti O O Ba O Ti O O Ba O Ti O O Ba O Ti O O Ba O Ti O O Ba O Ti O O Ba O Ti O O Ba O Ti O O Mg Ge Mg Mg Ge Mg Mg Ge Mg Mg Ge Mg Mg Ge Mg Mg Ge Mg Mg Ge Mg Mg Ge Mg Mg Ge Mg Mg Ge Mg Mg Ge Mg Mg Ge Mg Mg Ge Mg Mg Ge Mg Mg Ge Mg Mg Ge Mg Mg Ge Mg Mg Ge Mg Mg Ge Mg Mg Ge Mg Mg Ge Mg Mg Ge Mg Mg Ge Mg Mg Ge Mg Mg Ge Mg Mg Ge Mg Mg Ge Mg Mg Ge Mg", "substrate_atoms": 110, "positions_from_the_learned_potential_A": [[8.05, 5.44, 7.11], [1.96, 1.15, 6.98], [2.06, 2.57, 7.95], [3.97, 2.9, 7.77], [1.98, 7.04, 7.83], [0.01, 0.02, 8.41], [1.96, 4.55, 8.56], [2.05, 6.31, 9.54], [3.96, 6.26, 9.57], [1.97, 1.81, 9.62], [0.01, 3.61, 10.51], [1.95, 8.04, 10.46], [2.11, 0.86, 11.38], [3.94, 0.89, 11.34], [1.97, 5.32, 11.38], [0.01, 7.11, 12.25], [1.97, 2.67, 12.25], [2.09, 4.45, 13.14], [3.95, 4.45, 13.14], [1.97, 0.0, 13.14], [0.01, 1.78, 14.03], [1.97, 6.22, 14.03], [2.09, 8.0, 14.92], [3.95, 8.0, 14.92], [1.97, 3.56, 14.92], [0.01, 5.33, 15.8], [1.97, 0.89, 15.8], [2.09, 2.67, 16.69], [3.95, 2.67, 16.69], [1.97, 7.11, 16.69], [0.01, 0.0, 17.58], [1.97, 4.45, 17.58], [2.09, 6.22, 18.47], [3.95, 6.22, 18.47], [1.97, 1.78, 18.47], [0.01, 3.56, 19.36], [1.97, 8.0, 19.36], [2.09, 0.89, 20.25], [3.95, 0.89, 20.25], [1.97, 5.33, 20.25], [0.02, 7.14, 21.08], [1.98, 2.72, 21.21], [2.11, 4.51, 21.94], [3.96, 4.45, 22.07], [1.96, 0.07, 22.02], [0.02, 1.77, 22.88], [2.02, 6.2, 22.9], [1.98, 7.9, 23.85], [3.85, 8.15, 23.93], [2.15, 3.5, 24.15], [7.98, 5.36, 24.75], [1.66, 0.76, 25.03], [1.86, 2.49, 25.64], [4.23, 1.9, 25.87], [1.75, 7.03, 25.42], [4.01, 5.44, 7.11], [6.0, 1.15, 6.98], [6.09, 2.57, 7.95], [8.01, 2.9, 7.77], [6.01, 7.04, 7.83], [4.05, 0.02, 8.41], [5.99, 4.55, 8.56], [6.09, 6.31, 9.54], [8.0, 6.26, 9.57], [6.01, 1.81, 9.62], [4.05, 3.61, 10.51], [5.99, 8.04, 10.46], [6.15, 0.86, 11.38], [7.98, 0.89, 11.34], [6.01, 5.32, 11.38], [4.05, 7.11, 12.25], [6.01, 2.67, 12.25], [6.13, 4.45, 13.14], [7.99, 4.45, 13.14], [6.01, 0.0, 13.14], [4.05, 1.78, 14.03], [6.01, 6.22, 14.03], [6.13, 8.0, 14.92], [7.99, 8.0, 14.92], [6.01, 3.56, 14.92], [4.05, 5.33, 15.8], [6.01, 0.89, 15.8], [6.13, 2.67, 16.69], [7.99, 2.67, 16.69], [6.01, 7.11, 16.69], [4.05, 0.0, 17.58], [6.01, 4.45, 17.58], [6.13, 6.22, 18.47], [7.99, 6.22, 18.47], [6.01, 1.78, 18.47], [4.05, 3.56, 19.36], [6.01, 8.0, 19.36], [6.13, 0.89, 20.25], [7.99, 0.89, 20.25], [6.01, 5.33, 20.25], [4.04, 7.17, 21.14], [6.01, 2.7, 21.23], [6.09, 4.51, 21.93], [7.97, 4.44, 22.12], [5.97, 0.02, 21.97], [4.04, 1.79, 22.92], [5.95, 6.19, 22.89], [6.19, 7.91, 23.73], [8.02, 7.92, 23.64], [5.92, 3.59, 24.24], [4.0, 5.41, 24.99], [6.21, 0.85, 24.57], [6.1, 2.32, 25.56], [0.05, 2.94, 25.8], [5.83, 7.26, 25.37], [5.56, 3.72, 50.62], [2.87, 3.72, 49.96], [4.21, 5.94, 48.96], [2.84, 3.72, 47.17], [4.19, 5.94, 46.24], [5.54, 3.72, 45.35], [4.18, 5.94, 43.52], [5.54, 3.72, 42.61], [2.85, 3.72, 41.71], [5.53, 3.72, 39.88], [2.84, 3.72, 38.97], [4.19, 5.94, 38.06], [2.84, 3.72, 36.23], [4.19, 5.94, 35.33], [5.54, 3.72, 34.42], [4.18, 5.94, 32.59], [5.49, 3.74, 31.64], [2.73, 3.68, 30.75], [5.14, 4.48, 28.89], [2.6, 3.76, 28.0], [4.47, 8.71, 25.79], [5.56, 8.16, 50.62], [2.87, 8.16, 49.96], [4.21, 1.49, 48.96], [2.84, 8.17, 47.17], [4.19, 1.5, 46.24], [5.54, 8.17, 45.35], [4.18, 1.5, 43.52], [5.54, 8.17, 42.61], [2.85, 8.17, 41.71], [5.53, 8.17, 39.88], [2.84, 8.17, 38.97], [4.19, 1.5, 38.06], [2.84, 8.17, 36.23], [4.19, 1.5, 35.33], [5.54, 8.17, 34.42], [4.18, 1.5, 32.59], [5.57, 8.15, 31.73], [2.94, 8.19, 30.82], [5.55, 7.93, 28.94], [3.01, 8.22, 28.16], [4.2, 1.71, 27.9], [1.52, 5.94, 50.62], [6.91, 5.94, 49.96], [0.17, 8.16, 48.96], [6.88, 5.94, 47.17], [0.15, 8.17, 46.24], [1.5, 5.94, 45.35], [0.15, 8.17, 43.52], [1.5, 5.94, 42.61], [6.89, 5.94, 41.71], [1.49, 5.94, 39.88], [6.88, 5.94, 38.97], [0.16, 8.17, 38.06], [6.88, 5.94, 36.23], [0.15, 8.17, 35.33], [1.5, 5.94, 34.42], [0.15, 8.17, 32.59], [1.54, 5.96, 31.72], [7.04, 5.92, 30.74], [1.56, 6.08, 28.88], [7.09, 6.01, 28.05], [0.83, 8.38, 26.55], [1.52, 1.49, 50.62], [6.91, 1.49, 49.96], [0.17, 3.72, 48.96], [6.88, 1.5, 47.17], [0.15, 3.72, 46.24], [1.5, 1.5, 45.35], [0.15, 3.72, 43.52], [1.5, 1.5, 42.61], [6.89, 1.5, 41.71], [1.49, 1.5, 39.88], [6.88, 1.5, 38.97], [0.16, 3.72, 38.06], [6.88, 1.5, 36.23], [0.15, 3.72, 35.33], [1.5, 1.5, 34.42], [0.15, 3.72, 32.59], [1.47, 1.49, 31.73], [6.75, 1.52, 30.68], [1.4, 1.31, 29.04], [6.89, 1.17, 28.01], [7.97, 3.58, 27.76]], "relaxed_positions_A": [[8.05, 5.44, 7.11], [1.96, 1.15, 6.98], [2.06, 2.57, 7.95], [3.97, 2.9, 7.77], [1.98, 7.04, 7.83], [0.01, 0.02, 8.41], [1.96, 4.55, 8.56], [2.05, 6.31, 9.54], [3.96, 6.26, 9.57], [1.97, 1.81, 9.62], [0.01, 3.61, 10.51], [1.95, 8.04, 10.46], [2.11, 0.86, 11.38], [3.94, 0.89, 11.34], [1.97, 5.32, 11.38], [0.01, 7.11, 12.25], [1.97, 2.67, 12.25], [2.09, 4.45, 13.14], [3.95, 4.45, 13.14], [1.97, 0.0, 13.14], [0.01, 1.78, 14.03], [1.97, 6.22, 14.03], [2.09, 8.0, 14.92], [3.95, 8.0, 14.92], [1.97, 3.56, 14.92], [0.01, 5.33, 15.8], [1.97, 0.89, 15.8], [2.09, 2.67, 16.69], [3.95, 2.67, 16.69], [1.97, 7.11, 16.69], [0.01, 0.0, 17.58], [1.97, 4.45, 17.58], [2.09, 6.22, 18.47], [3.95, 6.22, 18.47], [1.97, 1.78, 18.47], [0.01, 3.56, 19.36], [1.97, 8.0, 19.36], [2.09, 0.89, 20.25], [3.95, 0.89, 20.25], [1.97, 5.33, 20.25], [0.02, 7.13, 21.09], [1.97, 2.71, 21.2], [2.12, 4.51, 21.97], [3.97, 4.44, 22.05], [1.96, 0.07, 22.01], [0.03, 1.77, 22.87], [2.03, 6.2, 22.89], [1.99, 7.93, 23.85], [3.86, 8.16, 23.93], [2.16, 3.51, 24.12], [7.99, 5.37, 24.75], [1.68, 0.78, 24.98], [1.87, 2.51, 25.61], [4.24, 1.94, 25.85], [1.75, 7.04, 25.41], [4.01, 5.44, 7.11], [6.0, 1.15, 6.98], [6.09, 2.57, 7.95], [8.01, 2.9, 7.77], [6.01, 7.04, 7.83], [4.05, 0.02, 8.41], [5.99, 4.55, 8.56], [6.09, 6.31, 9.54], [8.0, 6.26, 9.57], [6.01, 1.81, 9.62], [4.05, 3.61, 10.51], [5.99, 8.04, 10.46], [6.15, 0.86, 11.38], [7.98, 0.89, 11.34], [6.01, 5.32, 11.38], [4.05, 7.11, 12.25], [6.01, 2.67, 12.25], [6.13, 4.45, 13.14], [7.99, 4.45, 13.14], [6.01, 0.0, 13.14], [4.05, 1.78, 14.03], [6.01, 6.22, 14.03], [6.13, 8.0, 14.92], [7.99, 8.0, 14.92], [6.01, 3.56, 14.92], [4.05, 5.33, 15.8], [6.01, 0.89, 15.8], [6.13, 2.67, 16.69], [7.99, 2.67, 16.69], [6.01, 7.11, 16.69], [4.05, 0.0, 17.58], [6.01, 4.45, 17.58], [6.13, 6.22, 18.47], [7.99, 6.22, 18.47], [6.01, 1.78, 18.47], [4.05, 3.56, 19.36], [6.01, 8.0, 19.36], [6.13, 0.89, 20.25], [7.99, 0.89, 20.25], [6.01, 5.33, 20.25], [4.03, 7.16, 21.15], [6.01, 2.69, 21.21], [6.09, 4.49, 21.97], [7.97, 4.44, 22.12], [5.97, 0.02, 21.96], [4.03, 1.78, 22.91], [5.95, 6.19, 22.88], [6.19, 7.92, 23.73], [8.02, 7.93, 23.63], [5.94, 3.59, 24.15], [4.01, 5.43, 25.01], [6.21, 0.86, 24.55], [6.09, 2.33, 25.53], [0.06, 2.93, 25.77], [5.84, 7.28, 25.37], [5.54, 3.73, 50.63], [2.85, 3.73, 49.97], [4.19, 5.95, 48.98], [2.82, 3.73, 47.18], [4.17, 5.96, 46.25], [5.52, 3.73, 45.36], [4.16, 5.96, 43.53], [5.51, 3.73, 42.62], [2.83, 3.73, 41.72], [5.51, 3.73, 39.89], [2.82, 3.73, 38.98], [4.17, 5.96, 38.07], [2.82, 3.73, 36.25], [4.17, 5.96, 35.34], [5.52, 3.73, 34.43], [4.16, 5.96, 32.6], [5.46, 3.76, 31.62], [2.71, 3.7, 30.76], [5.14, 4.42, 28.88], [2.58, 3.76, 27.96], [4.48, 8.71, 25.81], [5.54, 8.18, 50.63], [2.85, 8.17, 49.97], [4.19, 1.51, 48.98], [2.82, 8.18, 47.18], [4.17, 1.51, 46.25], [5.52, 8.18, 45.36], [4.16, 1.51, 43.53], [5.51, 8.18, 42.62], [2.83, 8.18, 41.72], [5.51, 8.18, 39.89], [2.82, 8.18, 38.98], [4.17, 1.51, 38.07], [2.82, 8.18, 36.25], [4.17, 1.51, 35.34], [5.52, 8.18, 34.43], [4.16, 1.51, 32.6], [5.55, 8.15, 31.73], [2.91, 8.19, 30.82], [5.52, 7.96, 28.95], [2.99, 8.24, 28.13], [4.2, 1.71, 27.89], [1.5, 5.95, 50.63], [6.89, 5.95, 49.97], [0.15, 8.18, 48.98], [6.86, 5.96, 47.18], [0.13, 8.18, 46.25], [1.48, 5.96, 45.36], [0.12, 8.18, 43.53], [1.48, 5.96, 42.62], [6.86, 5.96, 41.72], [1.47, 5.96, 39.89], [6.86, 5.96, 38.98], [0.13, 8.18, 38.07], [6.85, 5.96, 36.25], [0.13, 8.18, 35.34], [1.48, 5.96, 34.43], [0.12, 8.18, 32.6], [1.52, 5.97, 31.71], [7.0, 5.94, 30.76], [1.54, 6.1, 28.87], [7.05, 6.03, 28.0], [0.8, 8.38, 26.55], [1.5, 1.51, 50.63], [6.89, 1.51, 49.97], [0.15, 3.73, 48.98], [6.86, 1.51, 47.18], [0.13, 3.73, 46.25], [1.48, 1.51, 45.36], [0.12, 3.73, 43.53], [1.48, 1.51, 42.62], [6.86, 1.51, 41.72], [1.47, 1.51, 39.89], [6.86, 1.51, 38.98], [0.13, 3.73, 38.07], [6.85, 1.51, 36.25], [0.13, 3.73, 35.34], [1.48, 1.51, 34.43], [0.12, 3.73, 32.6], [1.44, 1.5, 31.73], [6.74, 1.53, 30.68], [1.38, 1.32, 29.03], [6.86, 1.19, 27.98], [7.96, 3.59, 27.75]], "largest_force_eV_per_A": 0.028}, "notes_on_the_results": {"warnings": ["The slab of BaTiO₃ carries a field, by which its levels are put 0.21 eV lower at the interface than in its middle. The values are less sure for that.", "In r²SCAN's narrower gaps the two crystals' bands overlap, so charge that passes between them may make the offsets too small.", "The joined cell has rearranged, moving an atom of Mg in Mg₂Ge by 3.1 Å, and another search could end elsewhere."]}, "run_times": ["structure search with the learned potential PET-MAD and D3 (194 atoms): 598 s on 16 vCPUs (AMD EPYC).", "r²SCAN+rVV10 potentials and edges of a bulk crystal in our DFT code, 2 runs (3 to 5 atoms): 4 to 7 s each on 16 vCPUs (AMD EPYC, Intel Xeon).", "HSE06 band edges of a bulk crystal in our DFT code, 2 runs (3 to 5 atoms): 9 to 14 s each on 16 vCPUs (AMD EPYC, Intel Xeon).", "r²SCAN+rVV10 relaxation of a slab in our DFT code, 5 runs (84 to 194 atoms): 33 to 532 s each on 16 vCPUs (AMD EPYC).", "r²SCAN+rVV10 single point of a slab in our DFT code, 2 runs (194 atoms): 221 to 467 s each on 60 vCPUs (AMD EPYC, Intel Xeon).", "r²SCAN+rVV10 single point of a slab in our DFT code, 3 runs (84 to 110 atoms): 85 to 145 s each on 16 vCPUs (AMD EPYC)."]}